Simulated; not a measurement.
{"series": "The size of O on a site of C in crystals with a gap, at the charge +1", "what_changes": "the host", "about": "These values are gathered from the members' own records, and the series may have further members that aren't given here. A pair of members is compared in the methods that have both. The methods disagree on it if two put it in opposite orders, each by more than any stated margin, and it's otherwise too close to tell if one is within that margin. Signs are counted likewise. A percentage is null where the mean size is within the margin. Agreement between methods doesn't show that they're right.", "quantities": [{"quantity": "the relaxation volume with the Fermi level tied to the conduction band's edge, in Å³", "methods_and_checks": ["Plane-wave PAW DFT, from supercells' stresses, with each method on its own lattice. Against measurements, and as a share of their mean size, HSE06 missed the volumes of 12 dopants in Si, Ge, GaAs and diamond by 20% on average, the pressure shifts of 16 levels in Si, Ge, GaAs and InP by 19%, and the traceless dipoles of 6 defects in Si and diamond by 26%, with every clear sign right. Most of those levels' shifts are largely the band's own. No other host was checked, and so no oxide or nitride."], "members": [{"member": "3C-SiC", "HSE06": -1.5, "DD-r²SCAN": -1.4, "r²SCAN": -1.3}, {"member": "4H-SiC", "HSE06": 1.6, "DD-r²SCAN": 1.8, "r²SCAN": 1.8}, {"member": "diamond", "HSE06": 3.5, "DD-r²SCAN": 3.5, "r²SCAN": 3.7}], "agreement": {"margin": 0.7, "all methods": {"on_each_member's_sign": {"agree": 3, "disagree": 0}, "on_each_pair's_order": {"agree": 3, "disagree": 0}}, "DD-r²SCAN against HSE06": {"on_each_member's_sign": {"agree": 3, "disagree": 0}, "on_each_pair's_order": {"agree": 3, "disagree": 0}, "mean_difference": 0.1, "mean_absolute_difference_as_percent_of_the_mean_size": 4.5, "mean_absolute_difference_in_changes_between_members_as_percent_of_their_mean_size": 4.0}, "r²SCAN against HSE06": {"on_each_member's_sign": {"agree": 3, "disagree": 0}, "on_each_pair's_order": {"agree": 3, "disagree": 0}, "mean_difference": 0.2, "mean_absolute_difference_as_percent_of_the_mean_size": 9.1, "mean_absolute_difference_in_changes_between_members_as_percent_of_their_mean_size": 0.0}}}]}